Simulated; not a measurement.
{"property": "binding of a point defect to a dislocation", "host": "Al", "host_structure": "fcc", "dislocation": "1/2⟨110⟩ 60° dislocation", "burgers_vector": "1/2⟨110⟩, 2.84 Å long", "line": "⟨110⟩", "glide_plane": "{111}", "defect": "interstitial F", "series": ["Interstitials at the 1/2⟨110⟩ 60° dislocation in Al, by defect", "Interstitial F at the dislocations of Al, by dislocation", "Interstitial F at the 1/2⟨110⟩ 60° dislocation in fcc elements, by host"], "definition": "The defect's energy in the perfect crystal less that at its best place found at the core, each over the same cell without it, so that a positive value means attraction. The defect is defined by the atoms added and removed, and may take any shape.", "cell": "A periodic cell of 630 atoms, 8.5 Å long along the line, has two straight dislocations of opposite sign. Each lies 24 Å from the nearest other, and the cell was strained to cancel its mean normal stresses across the line, which leaves shear stresses of up to 0.4 GPa. Like dislocations repeat every 43 Å on a glide plane, which makes a split or spread core narrower than a lone one. One dislocation takes the defect.", "method": "Plane-wave PAW DFT in our DFT code, at 0 K, with no vibrations or spin–orbit coupling. Every run has a cutoff of 330 eV (the middle of its fade, and below the program's default for many elements) and Gaussian smearing of 0.25 eV. PBEsol relaxed the structures, at its own lattice. The values in r²SCAN and RPBE are single points on those, scaled to each one's own volume. Each supercell's energy follows our DFT code's search for lower electronic states, magnetic ones included. The reference is a perfect supercell of 243 atoms with the same length along the line. Forces are under 0.02 eV/Å, with the atoms over 11 Å across the line from the defect held, on a 1×1×2 k-mesh that is shifted by a quarter step. Half-shifted meshes of 2×2×7 and 3×3×7 in the two cells, run from the same moments with no new search, change PBEsol's binding by +0.03 eV, which is added to each method's value. They also decide between places within 0.08 eV.", "search": "At the core the learned potential PET-MAD made 72 relaxations, from unlike hollows and other places and from random leaps. DFT relaxed 4 structures: the lowest of those. The perfect crystal was searched likewise, with 1 in DFT.", "known_errors": "This kind of calculation narrowly missed its check against measurements. r²SCAN gave 9 of 13 bindings within a factor of 1.5 (median error 18%), while H in Al, N in Fe, O in Ta and Ag in Al were 36 to 70% too weak. Differences between like cases had 13 of 16 signs right, but a median error of 53%, where 50% was allowed. That covers only the hosts Al, Fe, Ni, Cu, Ag, Ta and W. In a test with embedded-atom potentials, this cell bound a vacancy 15% more strongly in Al and 26% more strongly in Cu than a cell over twice as wide. In 5 DFT repeats, a line at least half as long again changed the binding by 0.015 eV (3%) on average. In 11 random cases, a search twice as wide and from another seed changed none by over 0.03 eV (3%). On nine bindings in Al, Cu, Mo and W, eight of them in smaller cells, r²SCAN in VASP differed by 0.012 eV (2%) on average, and by at most 0.035 eV (9%). On 27 in Al, Nb and Ta it differed by 0.029 eV (4%) on average, and most for Fe, whose moments differed too: by 0.12 eV (14%) in Ta, and by 0.23 eV in Nb, where our DFT code found no binding. In 58 tests of r²SCAN, PBEsol and RPBE on small cells, these settings gave forces within 0.5% of those at 600 eV with the default cores.", "binding_energy_eV": {"PBEsol": 0.54, "r²SCAN": 0.7, "RPBE": 0.6}, "agreement": "All find attraction. They span 0.16 eV, or 26% of their mean size.", "by_place": {"about": "PBEsol's binding at each unlike place that it relaxed, on the relaxations' mesh, plus the finer meshes' change of the best place's binding. So the other rows can be 0.1 eV off.", "columns": ["x from the core's middle (Å)", "y", "the clean site's volume (% over the crystal's)", "nearest atoms", "binding (eV)"], "rows": [[1.7, 0.7, 4.0, "3 Al at 1.86–2.24 Å", 0.54], [-0.3, 0.9, 5.2, "2 Al at 1.84–1.92 Å", 0.51], [-0.2, 0.9, 5.2, "3 Al at 1.90–2.07 Å", 0.49], [1.5, 1.8, 5.0, "3 Al at 1.99–2.02 Å", 0.48]]}, "structures_in_PBEsol": {"about": "Of the main states. Atoms are given in Å from the guest, with z along the line, and at the core y normal to {111}. The crystal's nearest neighbours are 2.84 Å apart. An interstitial's clean site is the six nearest atoms of the clean cell. A Löwdin charge depends on its basis, and suits only a comparison of the two places.", "clean_core": {"atoms_unlike_the_crystal's_by_common_neighbour_analysis_in_2.84_ang_of_line": {"hcp": 4, "other": 4}}, "at_the_core": {"ang_from_the_core's_middle": 1.8, "side": "on the glide plane", "clean_site's_Voronoi_volume_percent_over_the_crystal's": 4.0, "nearest_atoms": "3 Al at 1.86–2.24 Å", "host_atoms_that_moved_over_0.3_bonds": 0, "Lowdin_charge_e": -0.42, "moment_added_to_the_cell_muB": 0.0, "atoms": ["F 0.00 0.00 0.00", "Al 1.66 0.76 -0.35", "Al 0.32 -1.91 0.06", "Al -2.15 0.50 0.34", "Al -2.01 -1.85 -1.29", "Al 1.49 0.67 2.56", "Al 0.29 2.86 0.98", "Al -1.55 0.60 -2.55", "Al -1.99 -1.86 1.62", "Al 0.30 -1.81 -2.78", "Al 0.26 2.81 -1.87", "Al 2.66 -1.66 1.35", "Al 0.32 -1.77 2.90", "Al -1.38 0.60 3.11", "Al 2.65 -1.66 -1.48", "Al 1.38 0.64 -3.16", "Al -2.47 2.85 -0.94", "Al 4.01 0.74 1.12", "Al -2.51 2.82 1.92"]}, "in_the_perfect_crystal": {"nearest_atoms": "4 Al at 2.01–2.02 Å", "host_atoms_that_moved_over_0.3_bonds": 0, "Lowdin_charge_e": -0.38, "moment_added_to_the_cell_muB": 0.0, "atoms": ["F 0.00 0.00 0.00", "Al 0.98 -0.69 1.62", "Al 0.98 -0.69 -1.61", "Al 0.03 2.02 0.00", "Al -1.90 -0.69 0.00", "Al -2.44 1.73 1.41", "Al -2.45 1.73 -1.41", "Al -1.61 -0.60 -2.83", "Al 0.04 1.72 -2.83", "Al -1.61 -0.61 2.83", "Al 0.03 1.73 2.83", "Al -0.82 -2.90 1.42", "Al -0.82 -2.90 -1.42", "Al 2.47 1.74 -1.42", "Al 2.47 1.74 1.42", "Al 1.67 -2.91 0.00", "Al 3.31 -0.60 0.00"]}}, "run_times": ["PBEsol relaxation of the host alone in the dipole's cell, with a search for lower electronic states, in our DFT code (630 atoms): 513 s on 32 vCPUs (AMD EPYC).", "a search of a defect's sites and shapes, with the learned potential PET-MAD, 2 runs (243 to 630 atoms): 271 to 480 s each on 16 vCPUs (Intel Xeon).", "PBEsol relaxation of the defect in the dipole's cell, with a search for lower electronic states, in our DFT code, 4 runs (631 atoms): 548 to 720 s each on 32 vCPUs (AMD EPYC, Intel Xeon).", "PBEsol relaxation of the host after the guest has left, in the dipole's cell, with a search for lower electronic states, in our DFT code (630 atoms): 608 s on 32 vCPUs (AMD EPYC).", "PBEsol single point of the host alone in the dipole's cell, on a finer mesh, in our DFT code (630 atoms): 22 s on one H100.", "PBEsol single point of the defect in the dipole's cell, on a finer mesh, in our DFT code, 3 runs (631 atoms): 25 to 26 s each on one H100.", "r²SCAN single point of the defect in the dipole's cell, with a search for lower electronic states, in our DFT code (631 atoms): 559 s on 32 vCPUs (AMD EPYC).", "r²SCAN single point of the host alone in the dipole's cell, with a search for lower electronic states, in our DFT code (630 atoms): 591 s on 32 vCPUs (AMD EPYC).", "RPBE single point of the defect in the dipole's cell, with a search for lower electronic states, in our DFT code (631 atoms): 485 s on 32 vCPUs (AMD EPYC).", "RPBE single point of the host alone in the dipole's cell, with a search for lower electronic states, in our DFT code (630 atoms): 409 s on 32 vCPUs (AMD EPYC).", "PBEsol relaxation of the host alone in the perfect supercell, with a search for lower electronic states, in our DFT code (243 atoms): 136 s on 8 vCPUs (AMD EPYC).", "PBEsol relaxation of the defect in the perfect supercell, with a search for lower electronic states, in our DFT code (244 atoms): 188 s on 8 vCPUs (AMD EPYC).", "PBEsol single point of the host alone in the perfect supercell, on a finer mesh, in our DFT code (243 atoms): 67 s on 32 vCPUs (AMD EPYC).", "PBEsol single point of the defect in the perfect supercell, on a finer mesh, in our DFT code (244 atoms): 93 s on 32 vCPUs (AMD EPYC).", "r²SCAN single point of the defect in the perfect supercell, with a search for lower electronic states, in our DFT code (244 atoms): 270 s on 8 vCPUs (AMD EPYC).", "r²SCAN single point of the host alone in the perfect supercell, with a search for lower electronic states, in our DFT code (243 atoms): 176 s on 8 vCPUs (AMD EPYC).", "RPBE single point of the defect in the perfect supercell, with a search for lower electronic states, in our DFT code (244 atoms): 197 s on 8 vCPUs (AMD EPYC).", "RPBE single point of the host alone in the perfect supercell, with a search for lower electronic states, in our DFT code (243 atoms): 156 s on 8 vCPUs (AMD EPYC)."]}